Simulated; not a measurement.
{"material": "F-43m BP(110) on P6₃/mmc BaAgSb(10-10)", "family": "junctions of semiconductors and insulators", "design": {"substrate": "BaAgSb", "film": "BP", "fit": 1}, "method": "One abrupt interface between two stoichiometric slabs in vacuum, at 0 K, with the film strained to the substrate. Indices are on the axes of each space group's standard setting. Each crystal was relaxed beforehand in r²SCAN+rVV10 in VASP. The learned potential PET-MAD ranked its faces and endings, and with D3 chose the arrangement, and but for magnetic metals and some other magnets set the film's thinning and inner displacements and each slab's far face, which DFT holds as they are. r²SCAN+rVV10 in our DFT code (PAW, 480 eV, dipole correction) relaxed up to 6 Å on each side of the interface, and the same atoms of each slab alone, for up to three pairs of endings. The values are those of the pair with the highest work of separation less the cost of its two cuts, which is the potential's less what the bare slabs gain in DFT. Band edges are those of the unstrained bulk crystals in HSE06, plus any spin–orbit shift from r²SCAN in VASP, lined up by the atoms' potentials in each slab's middle, and followed to the interface along any field there.", "check_against_measurements": {"summary": "The valence offsets were compared with published measurements on 103 pairs, whatever face was measured, and the conduction offsets on 40, many of them derived from measured gaps. They were 0.91 and 0.93 eV off (root mean square). Half of the valence offsets were within 0.38 eV, but 19 missed by over 1 eV, and the worst by 3.9 eV. Sorted afterwards, those with a face that is said to be made neutral by a partly filled plane, or with a warning of a field, did no better than predicting no change, and those with a gap of over 6 eV were about 1.2 eV off. The work and the dipole are unchecked. About a fifth of the library was added after this comparison: most of its magnets, ordered alloys and semimetals, every crystal of over 24 atoms, and those with Pr, Nd or a noble gas.", "properties": {"valence offset": {"bar": "missed, with a mean error in a change of 0.92 eV, against a bar of 0.35 and 1.76 for predicting no change", "least_change_taken_as_resolved": "0.95 eV"}, "conduction offset": {"bar": "missed, with a mean error in a change of 0.70 eV, against a bar of 0.35 and 1.42 for predicting no change", "least_change_taken_as_resolved": "0.95 eV"}}}, "known_limit": "Our DFT code often warns that a k-mesh, which is shifted off Γ, lacks the crystal's symmetry. For 107 bulk crystals with that warning, the HSE06 gaps were within 0.1 eV of VASP's. Its effect on the slabs is untested.", "warnings": ["Nothing tests how far the two crystals would react in time, or whether this interface could be grown. Other faces, endings or oxygen contents can give very different values."], "substrate": {"formula": "BaAgSb", "space_group": "P6_3/mmc", "lattice_lengths_A": [4.844, 4.844, 9.208], "face": "(10-10)", "cells_in_the_ending": 1, "outer_planes_before_relaxing": "Ag, Sb at 1.4 Å, Ba₂ at 2.8 Å", "on_the_relaxed_bare_face": "each element's outermost atom lies at a depth of 0.0 Å for Ag, 1.0 Å for Sb and 2.5 Å for Ba", "hse06_gap_eV": 0.35, "r2scan_rvv10_gap_without_spin_orbit_coupling_eV": 0.26, "spin_orbit_coupling_included": true, "bare_ionisation_energy_eV": 3.44, "bare_electron_affinity_eV": 3.09}, "film": {"formula": "BP", "space_group": "F-43m", "lattice_lengths_A": [4.527, 4.527, 4.527], "face": "(110)", "cells_in_the_ending": 1, "outer_planes_before_relaxing": "BP, BP at 1.6 Å", "on_the_relaxed_bare_face": "each element's outermost atom lies at a depth of 0.0 Å for P and 0.5 Å for B", "note": "The lattice lengths are the unstrained crystal's, and the bare levels the strained film's.", "hse06_gap_eV": 1.95, "r2scan_rvv10_gap_without_spin_orbit_coupling_eV": 1.38, "spin_orbit_coupling_included": false, "bare_ionisation_energy_eV": 6.2, "bare_electron_affinity_eV": 4.25}, "fit": "6 cells of BP(110) on 2 of BaAgSb(10-10), with [001] along [0001], in 89.2 Å² and 240 atoms; the film is strained by +1.7% and +0.9% in the plane and −0.3% along its normal", "values": {"valence_offset_eV": -1.52, "conduction_offset_eV": 0.07, "work_of_separation_J_per_m2": 0.83, "shortest_distance_across_A": 2.33, "interface_dipole_eV": 1.24, "alignment": "between types I and II, as the two conduction edges are nearly level"}, "standard_errors": {}, "definitions": {"valence_offset_eV": "The film's valence edge less the substrate's.", "conduction_offset_eV": "The film's conduction edge less the substrate's.", "work_of_separation_J_per_m2": "The energy to part the interface into two relaxed slabs, with the film still strained.", "shortest_distance_across_A": "The shortest distance between an atom of the substrate and one of the film.", "interface_dipole_eV": "How far joining raises the film's levels against the substrate's, from where a common vacuum level puts them."}, "search": ["the learned potential PET-MAD, with D3's dispersion, relaxed 32 placings, and has a work of separation of 0.94 J/m² for this one", "BaAgSb ends, before relaxing and in one cell of its face, in Ag, Sb at 1.4 Å, Ba₂ at 2.8 Å", "BP ends, before relaxing and in one cell of its face, in BP, BP at 1.6 Å"], "other_endings": [], "bonding": "shortest distance across 2.33 Å (B–Ag, the film's atom first); contacts within 1.17 times their covalent radii and 0.7 Å of both atoms' shortest: B–Ag 2.2 per nm² at 2.33 Å, B–Sb 1.1 per nm² at 2.51 Å, P–Ag 2.2 per nm² at 2.58–2.59 Å, P–Ba 2.2 per nm² at 3.32 Å", "structure": {"cell_A": [[0.0, 9.208, 0.0], [-9.688, 0.0, 0.0], [0.0, 0.0, 61.44]], "symbols": "Ag Sb Ba Ba Ag Sb Ag Sb Ba Ba Ag Sb Ag Sb Ba Ba Ag Sb Ag Sb Ba Ba Ag Sb Ag Sb Ba Ba Ag Sb Ag Sb Ba Ba Sb Ag Ag Sb Ba Ba Ag Sb Ag Sb Ba Ba Ag Sb Ag Sb Ba Ba Ag Sb Ag Sb Ba Ba Ag Sb Ag Sb Ba Ba Ag Sb Ag Sb Ba Ba Sb Ag B P B P B P B P B P B P B P B P B P B P B P B P B P B P B P B P B P B P B P B P B P B P B P B P B P B P B P B P B P B P B P B P B P B P B P B P B P B P B P B P B P B P B P B P B P B P B P B P B P B P B P B P B P B P B P B P B P B P B P B P B P B P B P B P B P B P B P B P B P B P B P B P B P B P B P B P B P B P B P B P B P B P B P B P", "substrate_atoms": 72, "positions_from_the_learned_potential_A": [[-2.42, 6.9, 6.79], [-4.84, 6.9, 7.85], [-2.42, 9.2, 9.34], [-2.42, 4.61, 9.34], [-9.69, 6.91, 10.65], [-9.69, 2.3, 10.59], [-2.42, 2.3, 12.07], [-2.42, 6.91, 12.05], [-4.84, 0.0, 13.45], [-4.84, 4.6, 13.45], [-2.42, 6.91, 14.85], [-2.42, 2.3, 14.85], [-4.84, 2.3, 16.25], [-4.84, 6.91, 16.25], [-2.42, 0.0, 17.65], [-2.42, 4.6, 17.65], [-0.0, 6.91, 19.05], [-0.0, 2.3, 19.05], [-2.42, 2.3, 20.45], [-2.42, 6.91, 20.45], [-4.84, 0.0, 21.84], [-4.84, 4.6, 21.84], [-2.42, 6.91, 23.24], [-2.42, 2.3, 23.24], [-4.84, 2.3, 24.64], [-4.84, 6.91, 24.64], [-2.42, 0.0, 26.04], [-2.42, 4.6, 26.04], [-0.0, 7.0, 27.44], [-0.04, 2.31, 27.43], [-2.42, 1.94, 28.85], [-2.42, 6.98, 28.87], [-4.95, 9.04, 30.63], [-4.79, 4.7, 30.08], [-2.42, 2.23, 31.57], [-4.93, 2.74, 32.53], [-7.26, 6.9, 6.79], [-9.69, 6.9, 7.85], [-7.26, 9.2, 9.34], [-7.26, 4.61, 9.34], [-4.84, 6.91, 10.65], [-4.84, 2.3, 10.59], [-7.26, 2.3, 12.07], [-7.27, 6.91, 12.05], [-9.69, 0.0, 13.45], [-9.69, 4.6, 13.45], [-7.27, 6.91, 14.85], [-7.27, 2.3, 14.85], [-9.69, 2.3, 16.25], [-9.69, 6.91, 16.25], [-7.27, 0.0, 17.65], [-7.27, 4.6, 17.65], [-4.84, 6.91, 19.05], [-4.84, 2.3, 19.05], [-7.27, 2.3, 20.45], [-7.27, 6.91, 20.45], [-9.69, 0.0, 21.84], [-9.69, 4.6, 21.84], [-7.27, 6.91, 23.24], [-7.27, 2.3, 23.24], [-9.69, 2.3, 24.64], [-9.69, 6.91, 24.64], [-7.27, 0.0, 26.04], [-7.27, 4.6, 26.04], [-4.84, 7.0, 27.43], [-4.8, 2.31, 27.43], [-7.26, 2.21, 28.61], [-7.26, 6.93, 28.86], [-9.58, 9.04, 30.63], [-0.06, 4.7, 30.07], [-7.26, 2.44, 31.28], [-9.59, 2.74, 32.53], [-7.25, 3.33, 54.2], [-5.63, 2.39, 54.65], [-5.63, 1.26, 52.97], [-7.25, 4.75, 52.95], [-7.25, 3.55, 51.35], [-5.63, 2.4, 51.36], [-5.63, 1.25, 49.76], [-7.25, 4.71, 49.76], [-7.25, 3.55, 48.17], [-5.63, 2.41, 48.17], [-5.63, 1.25, 46.57], [-7.25, 4.71, 46.57], [-7.25, 3.55, 44.97], [-5.63, 2.41, 44.97], [-5.63, 1.25, 43.38], [-7.25, 4.71, 43.38], [-7.25, 3.55, 41.78], [-5.63, 2.41, 41.78], [-5.63, 1.25, 40.19], [-7.25, 4.71, 40.19], [-7.25, 3.55, 38.6], [-5.63, 2.41, 38.6], [-5.63, 1.26, 37.02], [-7.25, 4.7, 37.0], [-7.25, 3.54, 35.4], [-5.64, 2.41, 35.39], [-5.64, 1.06, 34.0], [-7.25, 4.79, 33.8], [-7.25, 7.93, 54.2], [-5.63, 6.99, 54.65], [-5.63, 5.86, 52.97], [-7.25, 0.15, 52.95], [-7.25, 8.15, 51.35], [-5.63, 7.01, 51.36], [-5.63, 5.85, 49.76], [-7.25, 0.1, 49.76], [-7.25, 8.16, 48.17], [-5.63, 7.01, 48.17], [-5.63, 5.85, 46.57], [-7.25, 0.1, 46.57], [-7.25, 8.16, 44.97], [-5.63, 7.01, 44.97], [-5.63, 5.85, 43.38], [-7.25, 0.1, 43.38], [-7.25, 8.16, 41.78], [-5.63, 7.01, 41.78], [-5.63, 5.85, 40.19], [-7.25, 0.1, 40.19], [-7.25, 8.16, 38.6], [-5.63, 7.01, 38.6], [-5.63, 5.84, 37.02], [-7.25, 0.13, 37.02], [-7.25, 8.18, 35.43], [-5.64, 7.09, 35.46], [-5.65, 5.73, 34.2], [-7.25, 0.01, 33.74], [-0.79, 3.33, 54.2], [-8.86, 2.39, 54.65], [-8.86, 1.26, 52.97], [-0.79, 4.75, 52.95], [-0.79, 3.55, 51.35], [-8.86, 2.4, 51.36], [-8.86, 1.25, 49.76], [-0.79, 4.71, 49.76], [-0.79, 3.55, 48.17], [-8.86, 2.41, 48.17], [-8.86, 1.25, 46.57], [-0.79, 4.71, 46.57], [-0.79, 3.55, 44.97], [-8.86, 2.41, 44.97], [-8.86, 1.25, 43.38], [-0.79, 4.71, 43.38], [-0.79, 3.55, 41.78], [-8.86, 2.41, 41.78], [-8.86, 1.25, 40.19], [-0.79, 4.71, 40.19], [-0.79, 3.55, 38.6], [-8.86, 2.41, 38.6], [-8.86, 1.25, 37.02], [-0.79, 4.7, 37.0], [-0.79, 3.53, 35.4], [-8.85, 2.4, 35.39], [-8.85, 1.05, 33.99], [-0.75, 4.8, 33.77], [-0.79, 7.93, 54.2], [-8.86, 6.99, 54.65], [-8.86, 5.86, 52.97], [-0.79, 0.15, 52.95], [-0.79, 8.15, 51.35], [-8.86, 7.01, 51.36], [-8.86, 5.85, 49.76], [-0.79, 0.1, 49.76], [-0.79, 8.16, 48.17], [-8.86, 7.01, 48.17], [-8.86, 5.85, 46.57], [-0.79, 0.1, 46.57], [-0.79, 8.16, 44.97], [-8.86, 7.01, 44.97], [-8.86, 5.85, 43.38], [-0.79, 0.1, 43.38], [-0.79, 8.16, 41.78], [-8.86, 7.01, 41.78], [-8.86, 5.85, 40.19], [-0.79, 0.1, 40.19], [-0.79, 8.16, 38.6], [-8.86, 7.01, 38.6], [-8.86, 5.84, 37.02], [-0.8, 0.12, 37.0], [-0.79, 8.17, 35.42], [-8.86, 7.09, 35.46], [-8.84, 5.73, 34.2], [-0.79, 0.02, 33.75], [-4.02, 3.33, 54.2], [-2.4, 2.39, 54.65], [-2.4, 1.26, 52.97], [-4.02, 4.75, 52.95], [-4.02, 3.55, 51.35], [-2.4, 2.4, 51.36], [-2.4, 1.25, 49.76], [-4.02, 4.71, 49.76], [-4.02, 3.55, 48.17], [-2.4, 2.41, 48.17], [-2.4, 1.25, 46.57], [-4.02, 4.71, 46.57], [-4.02, 3.55, 44.97], [-2.4, 2.41, 44.97], [-2.4, 1.25, 43.38], [-4.02, 4.71, 43.38], [-4.02, 3.55, 41.78], [-2.4, 2.41, 41.78], [-2.4, 1.25, 40.19], [-4.02, 4.71, 40.19], [-4.01, 3.55, 38.6], [-2.4, 2.41, 38.59], [-2.4, 1.27, 36.98], [-4.02, 4.7, 37.0], [-4.01, 3.53, 35.4], [-2.4, 2.4, 35.32], [-2.4, 1.15, 33.79], [-4.06, 4.79, 33.76], [-4.02, 7.93, 54.2], [-2.4, 6.99, 54.65], [-2.4, 5.86, 52.97], [-4.02, 0.15, 52.95], [-4.02, 8.15, 51.35], [-2.4, 7.01, 51.36], [-2.4, 5.85, 49.76], [-4.02, 0.1, 49.76], [-4.02, 8.16, 48.17], [-2.4, 7.01, 48.17], [-2.4, 5.85, 46.57], [-4.02, 0.1, 46.57], [-4.02, 8.16, 44.97], [-2.4, 7.01, 44.97], [-2.4, 5.85, 43.38], [-4.02, 0.1, 43.38], [-4.02, 8.16, 41.78], [-2.4, 7.01, 41.78], [-2.4, 5.85, 40.19], [-4.02, 0.1, 40.19], [-4.01, 8.16, 38.6], [-2.4, 7.01, 38.6], [-2.4, 5.84, 37.01], [-4.01, 0.12, 37.0], [-4.01, 8.17, 35.42], [-2.4, 7.05, 35.41], [-2.4, 5.68, 34.11], [-4.02, 0.02, 33.75]], "relaxed_positions_A": [[-2.42, 6.9, 6.79], [-4.84, 6.9, 7.85], [-2.42, 9.2, 9.34], [-2.42, 4.61, 9.34], [-9.69, 6.91, 10.65], [-9.69, 2.3, 10.59], [-2.42, 2.3, 12.07], [-2.42, 6.91, 12.05], [-4.84, 0.0, 13.45], [-4.84, 4.6, 13.45], [-2.42, 6.91, 14.85], [-2.42, 2.3, 14.85], [-4.84, 2.3, 16.25], [-4.84, 6.91, 16.25], [-2.42, 0.0, 17.65], [-2.42, 4.6, 17.65], [0.0, 6.91, 19.05], [0.0, 2.3, 19.05], [-2.42, 2.3, 20.45], [-2.42, 6.91, 20.45], [-4.84, 0.0, 21.84], [-4.84, 4.6, 21.84], [-2.42, 6.91, 23.24], [-2.42, 2.3, 23.24], [-4.84, 2.3, 24.64], [-4.84, 6.91, 24.64], [-2.42, 0.0, 26.04], [-2.42, 4.6, 26.04], [-0.0, 6.97, 27.43], [-0.01, 2.29, 27.45], [-2.42, 2.05, 28.74], [-2.42, 6.95, 28.87], [-4.9, 9.02, 30.52], [-4.82, 4.72, 30.08], [-2.42, 2.2, 31.48], [-4.89, 2.71, 32.51], [-7.26, 6.9, 6.79], [-9.69, 6.9, 7.85], [-7.26, 9.2, 9.34], [-7.26, 4.61, 9.34], [-4.84, 6.91, 10.65], [-4.84, 2.3, 10.59], [-7.26, 2.3, 12.07], [-7.27, 6.91, 12.05], [-9.69, 0.0, 13.45], [-9.69, 4.6, 13.45], [-7.27, 6.91, 14.85], [-7.27, 2.3, 14.85], [-9.69, 2.3, 16.25], [-9.69, 6.91, 16.25], [-7.27, 0.0, 17.65], [-7.27, 4.6, 17.65], [-4.84, 6.91, 19.05], [-4.84, 2.3, 19.05], [-7.27, 2.3, 20.45], [-7.27, 6.91, 20.45], [-9.69, 0.0, 21.84], [-9.69, 4.6, 21.84], [-7.27, 6.91, 23.24], [-7.27, 2.3, 23.24], [-9.69, 2.3, 24.64], [-9.69, 6.91, 24.64], [-7.27, 0.0, 26.04], [-7.27, 4.6, 26.04], [-4.84, 6.97, 27.43], [-4.83, 2.29, 27.45], [-7.27, 2.21, 28.68], [-7.26, 6.91, 28.85], [-9.63, 9.02, 30.51], [-0.02, 4.72, 30.08], [-7.26, 2.28, 31.37], [-9.63, 2.7, 32.51], [-7.25, 3.36, 54.21], [-5.63, 2.41, 54.67], [-5.63, 1.28, 52.98], [-7.25, 4.78, 52.97], [-7.25, 3.58, 51.37], [-5.63, 2.43, 51.37], [-5.63, 1.28, 49.78], [-7.25, 4.74, 49.78], [-7.25, 3.58, 48.18], [-5.63, 2.43, 48.18], [-5.63, 1.28, 46.59], [-7.25, 4.74, 46.59], [-7.25, 3.58, 44.99], [-5.63, 2.43, 44.99], [-5.63, 1.28, 43.4], [-7.25, 4.74, 43.4], [-7.25, 3.58, 41.8], [-5.63, 2.43, 41.8], [-5.63, 1.28, 40.2], [-7.25, 4.74, 40.21], [-7.25, 3.58, 38.61], [-5.63, 2.44, 38.61], [-5.63, 1.28, 37.03], [-7.25, 4.72, 37.0], [-7.25, 3.53, 35.41], [-5.64, 2.4, 35.39], [-5.66, 1.07, 33.97], [-7.25, 4.8, 33.84], [-7.25, 7.96, 54.21], [-5.63, 7.02, 54.67], [-5.63, 5.89, 52.98], [-7.25, 0.17, 52.97], [-7.25, 8.18, 51.37], [-5.63, 7.04, 51.37], [-5.63, 5.88, 49.78], [-7.25, 0.13, 49.78], [-7.25, 8.18, 48.18], [-5.63, 7.04, 48.18], [-5.63, 5.88, 46.59], [-7.25, 0.13, 46.59], [-7.25, 8.18, 44.99], [-5.63, 7.04, 44.99], [-5.63, 5.88, 43.4], [-7.25, 0.13, 43.4], [-7.25, 8.18, 41.8], [-5.63, 7.04, 41.8], [-5.63, 5.88, 40.2], [-7.25, 0.13, 40.21], [-7.25, 8.18, 38.61], [-5.63, 7.04, 38.61], [-5.63, 5.86, 37.02], [-7.25, 0.15, 37.03], [-7.25, 8.22, 35.47], [-5.64, 7.14, 35.47], [-5.66, 5.74, 34.25], [-7.25, -0.02, 33.74], [-0.79, 3.36, 54.21], [-8.86, 2.41, 54.67], [-8.86, 1.28, 52.98], [-0.79, 4.78, 52.97], [-0.79, 3.58, 51.37], [-8.86, 2.43, 51.37], [-8.86, 1.28, 49.78], [-0.79, 4.74, 49.78], [-0.79, 3.58, 48.18], [-8.86, 2.43, 48.18], [-8.86, 1.28, 46.59], [-0.79, 4.74, 46.59], [-0.79, 3.58, 44.99], [-8.86, 2.43, 44.99], [-8.86, 1.28, 43.4], [-0.79, 4.74, 43.4], [-0.79, 3.58, 41.8], [-8.86, 2.43, 41.8], [-8.86, 1.28, 40.2], [-0.79, 4.74, 40.21], [-0.79, 3.58, 38.61], [-8.87, 2.44, 38.61], [-8.86, 1.28, 37.03], [-0.79, 4.72, 37.0], [-0.79, 3.53, 35.41], [-8.85, 2.4, 35.39], [-8.84, 1.08, 33.97], [-0.74, 4.79, 33.81], [-0.79, 7.96, 54.21], [-8.86, 7.02, 54.67], [-8.86, 5.89, 52.98], [-0.79, 0.17, 52.97], [-0.79, 8.18, 51.37], [-8.86, 7.04, 51.37], [-8.86, 5.88, 49.78], [-0.79, 0.13, 49.78], [-0.79, 8.18, 48.18], [-8.86, 7.04, 48.18], [-8.86, 5.88, 46.59], [-0.79, 0.13, 46.59], [-0.79, 8.18, 44.99], [-8.86, 7.04, 44.99], [-8.86, 5.88, 43.4], [-0.79, 0.13, 43.4], [-0.79, 8.18, 41.8], [-8.86, 7.04, 41.8], [-8.86, 5.88, 40.2], [-0.79, 0.13, 40.21], [-0.79, 8.19, 38.6], [-8.86, 7.04, 38.61], [-8.87, 5.86, 37.02], [-0.8, 0.15, 37.01], [-0.79, 8.22, 35.42], [-8.86, 7.13, 35.47], [-8.84, 5.74, 34.24], [-0.79, 0.04, 33.71], [-4.02, 3.36, 54.21], [-2.4, 2.41, 54.67], [-2.4, 1.28, 52.98], [-4.02, 4.78, 52.97], [-4.02, 3.58, 51.37], [-2.4, 2.43, 51.37], [-2.4, 1.28, 49.78], [-4.02, 4.74, 49.78], [-4.02, 3.58, 48.18], [-2.4, 2.43, 48.18], [-2.4, 1.28, 46.59], [-4.02, 4.74, 46.59], [-4.02, 3.58, 44.99], [-2.4, 2.43, 44.99], [-2.4, 1.28, 43.4], [-4.02, 4.74, 43.4], [-4.02, 3.58, 41.8], [-2.4, 2.43, 41.8], [-2.4, 1.28, 40.2], [-4.02, 4.74, 40.21], [-4.01, 3.58, 38.61], [-2.4, 2.43, 38.6], [-2.4, 1.29, 36.99], [-4.02, 4.72, 37.0], [-4.02, 3.53, 35.41], [-2.4, 2.4, 35.32], [-2.4, 1.17, 33.76], [-4.06, 4.79, 33.81], [-4.02, 7.96, 54.21], [-2.4, 7.02, 54.67], [-2.4, 5.89, 52.98], [-4.02, 0.17, 52.97], [-4.02, 8.18, 51.37], [-2.4, 7.04, 51.37], [-2.4, 5.88, 49.78], [-4.02, 0.13, 49.78], [-4.02, 8.18, 48.18], [-2.4, 7.04, 48.18], [-2.4, 5.88, 46.59], [-4.02, 0.13, 46.59], [-4.02, 8.18, 44.99], [-2.4, 7.04, 44.99], [-2.4, 5.88, 43.4], [-4.02, 0.13, 43.4], [-4.02, 8.18, 41.8], [-2.4, 7.04, 41.8], [-2.4, 5.88, 40.2], [-4.02, 0.13, 40.21], [-4.02, 8.19, 38.6], [-2.4, 7.04, 38.6], [-2.4, 5.86, 37.01], [-4.01, 0.15, 37.01], [-4.02, 8.22, 35.42], [-2.4, 7.1, 35.42], [-2.4, 5.7, 34.14], [-4.02, 0.04, 33.71]], "largest_force_eV_per_A": 0.035}, "run_times": ["structure search with the learned potential PET-MAD and D3 (240 atoms): 640 s on 16 vCPUs (AMD EPYC).", "r²SCAN+rVV10 potentials and edges of a bulk crystal in our DFT code, 2 runs (2 to 6 atoms): 6 s each on 16 vCPUs (AMD EPYC, Intel Xeon).", "HSE06 band edges of a bulk crystal in our DFT code, 2 runs (2 to 6 atoms): 7 to 11 s each on 16 vCPUs (AMD EPYC, Intel Xeon).", "r²SCAN+rVV10 relaxation of a slab in our DFT code, 3 runs (72 to 240 atoms): 67 to 563 s each on 16 vCPUs (AMD EPYC, Intel Xeon).", "r²SCAN+rVV10 single point of a slab in our DFT code, 3 runs (72 to 240 atoms): 26 to 253 s each on 16 vCPUs (AMD EPYC, Intel Xeon)."]}